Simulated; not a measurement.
{"material": "Pbca HfO₂(010) on Fm-3m PrN(100)", "family": "junctions of semiconductors and insulators", "design": {"substrate": "PrN", "film": "HfO2 Pbca", "fit": 1}, "method": "One abrupt interface between two stoichiometric slabs in vacuum, at 0 K, with the film strained to the substrate. Indices are on the axes of each space group's standard setting. Each crystal was relaxed beforehand in r²SCAN+rVV10 in VASP. The learned potential PET-MAD ranked its faces and endings, and with D3 chose the arrangement, and but for magnetic metals and some other magnets set the film's thinning and inner displacements and each slab's far face, which DFT holds as they are. r²SCAN+rVV10 in our DFT code (PAW, 480 eV, dipole correction) relaxed up to 6 Å on each side of the interface, and the same atoms of each slab alone, for up to three pairs of endings. The values are those of the pair with the highest work of separation less the cost of its two cuts, which is the potential's less what the bare slabs gain in DFT. Band edges are those of the unstrained bulk crystals in HSE06, plus any spin–orbit shift from r²SCAN in VASP, lined up by the atoms' potentials in each slab's middle, and followed to the interface along any field there.", "check_against_measurements": {"summary": "The valence offsets were compared with published measurements on 103 pairs, whatever face was measured, and the conduction offsets on 40, many of them derived from measured gaps. They were 0.91 and 0.93 eV off (root mean square). Half of the valence offsets were within 0.38 eV, but 19 missed by over 1 eV, and the worst by 3.9 eV. Sorted afterwards, those with a face that is said to be made neutral by a partly filled plane, or with a warning of a field, did no better than predicting no change, and those with a gap of over 6 eV were about 1.2 eV off. The work and the dipole are unchecked. About a fifth of the library was added after this comparison: most of its magnets, ordered alloys and semimetals, every crystal of over 24 atoms, and those with Pr, Nd or a noble gas.", "properties": {"valence offset": {"bar": "missed, with a mean error in a change of 0.92 eV, against a bar of 0.35 and 1.76 for predicting no change", "least_change_taken_as_resolved": "0.95 eV"}, "conduction offset": {"bar": "missed, with a mean error in a change of 0.70 eV, against a bar of 0.35 and 1.42 for predicting no change", "least_change_taken_as_resolved": "0.95 eV"}}}, "warnings": ["The 4f electrons of Pr are held in the core, as for a trivalent atom, by pslibrary's PAW files with an added f projector that was set by agreement with VASP.", "In real PrN, 4f levels can lie inside this gap, which may then be narrower, and neither code has them.", "Nothing tests how far the two crystals would react in time, or whether this interface could be grown. Other faces, endings or oxygen contents can give very different values."], "caution": "Some of these results are doubtful; see the notes after them.", "substrate": {"formula": "PrN", "space_group": "Fm-3m", "lattice_lengths_A": [5.202, 5.202, 5.202], "face": "(100)", "cells_in_the_ending": 1, "outer_planes_before_relaxing": "PrN, PrN at 2.6 Å", "on_the_relaxed_bare_face": "each element's outermost atom lies at a depth of 0.0 Å for Pr and 0.1 Å for N", "hse06_gap_eV": 0.42, "r2scan_rvv10_gap_without_spin_orbit_coupling_eV": 0.06, "spin_orbit_coupling_included": true, "bare_ionisation_energy_eV": 3.6, "bare_electron_affinity_eV": 3.18}, "film": {"formula": "HfO2", "space_group": "Pbca", "lattice_lengths_A": [5.037, 9.968, 5.214], "face": "(010)", "cells_in_the_ending": 1, "outer_planes_before_relaxing": "O₂, Hf₂ at 0.9 Å, O₂ at 1.8 Å, O₂ at 2.3 Å", "on_the_relaxed_bare_face": "each element's outermost atom lies at a depth of 0.0 Å for O and 1.0 Å for Hf", "note": "The lattice lengths are the unstrained crystal's, and the bare levels the strained film's.", "hse06_gap_eV": 6.01, "r2scan_rvv10_gap_without_spin_orbit_coupling_eV": 4.88, "spin_orbit_coupling_included": true, "bare_ionisation_energy_eV": 8.89, "bare_electron_affinity_eV": 2.88}, "fit": "1 cell of HfO₂(010) on 2 of PrN(100), with [001] along [001], in 27.1 Å² and 84 atoms; the film is strained by +3.3% and −0.2% in the plane and −1.1% along its normal", "values": {"valence_offset_eV": -2.27, "conduction_offset_eV": 3.32, "work_of_separation_J_per_m2": 1.92, "shortest_distance_across_A": 2.17, "interface_dipole_eV": 3.02, "alignment": "straddling (type I), with the lower conduction edge in PrN and the higher valence edge in PrN"}, "standard_errors": {}, "definitions": {"valence_offset_eV": "The film's valence edge less the substrate's.", "conduction_offset_eV": "The film's conduction edge less the substrate's.", "work_of_separation_J_per_m2": "The energy to part the interface into two relaxed slabs, with the film still strained.", "shortest_distance_across_A": "The shortest distance between an atom of the substrate and one of the film.", "interface_dipole_eV": "How far joining raises the film's levels against the substrate's, from where a common vacuum level puts them."}, "search": ["the learned potential PET-MAD, with D3's dispersion, relaxed 32 placings, and has a work of separation of 1.89 J/m² for this one", "PrN ends, before relaxing and in one cell of its face, in PrN, PrN at 2.6 Å", "HfO₂ ends, before relaxing and in one cell of its face, in O₂, Hf₂ at 0.9 Å, O₂ at 1.8 Å, O₂ at 2.3 Å", "the potential has no spin, and was given La in place of Pr"], "other_endings": [], "bonding": "shortest distance across 2.17 Å (Hf–N, the film's atom first); contacts within 1.17 times their covalent radii and 0.7 Å of both atoms' shortest: Hf–N 3.7 per nm² at 2.17 Å, O–Pr 7.4 per nm² at 2.28–2.30 Å", "structure": {"cell_A": [[3.679, 3.679, 0.0], [-3.679, 3.679, 0.0], [0.0, 0.0, 56.0]], "symbols": "Pr N Pr N Pr N Pr N Pr N Pr N Pr N Pr N Pr N Pr N Pr N Pr N Pr N Pr N Pr N Pr N Pr N Pr N O O Hf Hf O O O O Hf Hf O O O O Hf Hf O O O O Hf Hf O O O O Hf Hf O O O O Hf Hf O O O O Hf Hf O O O O Hf Hf O O", "substrate_atoms": 36, "positions_from_the_learned_potential_A": [[-3.68, 3.68, 7.14], [-1.84, 5.51, 7.25], [-1.84, 5.52, 9.7], [3.68, 3.68, 9.61], [3.68, 3.68, 12.34], [1.84, 1.84, 12.34], [1.84, 1.84, 14.94], [-0.0, 3.68, 14.94], [0.0, 0.0, 17.54], [-1.84, 5.52, 17.54], [1.84, 1.84, 20.14], [-0.0, 3.68, 20.14], [0.0, 0.0, 22.74], [1.84, 1.84, 22.74], [-1.85, 5.51, 25.37], [3.64, 3.65, 25.33], [3.65, 3.66, 27.94], [-2.02, 5.3, 27.79], [0.0, 3.68, 7.14], [1.84, 5.51, 7.25], [-1.84, 1.84, 9.7], [-0.0, 3.68, 9.61], [-0.0, 3.68, 12.34], [1.84, 5.52, 12.34], [-1.84, 1.84, 14.94], [-0.0, 7.36, 14.94], [0.0, 3.68, 17.54], [-1.84, 1.84, 17.54], [1.84, 5.52, 20.14], [3.68, 3.68, 20.14], [0.0, 3.68, 22.74], [1.84, 5.52, 22.74], [-1.83, 1.85, 25.37], [0.04, 3.71, 25.33], [0.01, 3.71, 27.94], [-1.63, 2.01, 27.78], [-1.82, 4.2, 48.86], [-0.53, 1.82, 48.86], [0.2, 0.3, 47.82], [-0.3, 3.48, 47.82], [1.75, 3.62, 47.06], [0.05, 5.6, 47.06], [0.04, 1.82, 46.41], [-1.82, 3.63, 46.41], [1.69, 5.33, 45.61], [-1.65, 5.67, 45.61], [0.01, 4.61, 44.66], [2.75, 3.67, 44.66], [0.94, 1.82, 43.86], [-1.82, 2.73, 43.86], [-3.51, 3.78, 42.93], [-0.1, 3.51, 42.92], [-0.04, 5.47, 42.03], [1.89, 3.72, 42.03], [-1.77, 3.71, 41.56], [-0.03, 1.77, 41.56], [1.69, 5.4, 40.66], [1.96, 1.98, 40.67], [0.92, 3.68, 39.73], [-0.01, 6.44, 39.73], [-1.85, 4.6, 38.93], [-0.92, 1.84, 38.93], [0.12, 0.14, 38.0], [-0.14, 3.55, 38.0], [1.81, 3.61, 37.11], [0.06, 5.54, 37.11], [0.05, 1.88, 36.63], [-1.88, 3.63, 36.63], [1.74, 5.35, 35.74], [-1.67, 5.61, 35.74], [0.01, 4.59, 34.76], [2.76, 3.66, 34.76], [0.91, 1.83, 33.97], [-1.83, 2.77, 33.97], [-3.49, 3.78, 33.07], [-0.11, 3.49, 33.07], [0.01, 5.49, 32.2], [1.86, 3.66, 32.2], [-1.73, 3.66, 31.54], [0.01, 1.72, 31.54], [1.67, 5.31, 30.82], [-1.63, 5.68, 30.82], [1.8, 3.65, 29.72], [0.02, 5.56, 29.72]], "relaxed_positions_A": [[-3.68, 3.68, 7.14], [-1.84, 5.51, 7.25], [-1.84, 5.52, 9.7], [3.68, 3.68, 9.61], [3.68, 3.68, 12.34], [1.84, 1.84, 12.34], [1.84, 1.84, 14.94], [0.0, 3.68, 14.94], [0.0, 0.0, 17.54], [-1.84, 5.52, 17.54], [1.84, 1.84, 20.14], [0.0, 3.68, 20.14], [0.0, 0.0, 22.74], [1.84, 1.84, 22.74], [-1.85, 5.55, 25.26], [3.63, 3.59, 25.32], [3.65, 3.73, 27.99], [-1.9, 5.21, 28.46], [0.0, 3.68, 7.14], [1.84, 5.51, 7.25], [-1.84, 1.84, 9.7], [-0.0, 3.68, 9.61], [0.0, 3.68, 12.34], [1.84, 5.52, 12.34], [-1.84, 1.84, 14.94], [0.0, 7.36, 14.94], [0.0, 3.68, 17.54], [-1.84, 1.84, 17.54], [1.84, 5.52, 20.14], [3.68, 3.68, 20.14], [0.0, 3.68, 22.74], [1.84, 5.52, 22.74], [-1.86, 1.85, 25.36], [0.05, 3.66, 25.32], [-0.04, 3.69, 27.95], [-1.63, 1.93, 27.72], [-1.73, 4.22, 48.83], [-0.43, 1.84, 48.83], [0.29, 0.32, 47.79], [-0.21, 3.5, 47.79], [1.85, 3.64, 47.02], [0.14, 5.62, 47.02], [0.14, 1.84, 46.38], [-1.73, 3.65, 46.37], [1.78, 5.35, 45.57], [-1.56, 5.69, 45.57], [0.1, 4.63, 44.63], [2.84, 3.69, 44.63], [1.04, 1.84, 43.83], [-1.73, 2.75, 43.83], [-3.42, 3.8, 42.89], [-0.01, 3.53, 42.89], [0.05, 5.49, 42.0], [1.98, 3.74, 42.0], [-1.68, 3.73, 41.52], [0.06, 1.79, 41.52], [1.79, 5.42, 40.63], [2.06, 2.0, 40.63], [1.01, 3.7, 39.7], [0.09, 6.46, 39.7], [-1.75, 4.62, 38.9], [-0.83, 1.86, 38.9], [0.21, 0.16, 37.97], [-0.05, 3.57, 37.97], [1.9, 3.63, 37.07], [0.16, 5.56, 37.07], [0.14, 1.9, 36.6], [-1.79, 3.65, 36.6], [1.83, 5.37, 35.71], [-1.58, 5.63, 35.7], [0.12, 4.56, 34.8], [2.89, 3.66, 34.77], [1.01, 1.82, 33.97], [-1.72, 2.74, 33.95], [-3.43, 3.81, 33.02], [-0.0, 3.52, 33.06], [0.1, 5.47, 32.27], [1.97, 3.69, 32.21], [-1.65, 3.78, 31.61], [0.03, 1.8, 31.57], [1.69, 5.41, 30.97], [-1.67, 5.71, 30.56], [1.21, 3.8, 29.88], [0.15, 6.41, 30.03]], "largest_force_eV_per_A": 0.074}, "notes_on_the_results": {"warnings": ["r²SCAN all but closes PrN's gap, so its edges are less sure."]}, "run_times": ["structure search with the learned potential PET-MAD and D3 (84 atoms): 117 s on 16 vCPUs (AMD EPYC).", "r²SCAN+rVV10 potentials and edges of a bulk crystal in our DFT code, 2 runs (2 to 24 atoms): 4 to 12 s each on 16 vCPUs (AMD EPYC, Intel Xeon).", "HSE06 band edges of a bulk crystal in our DFT code (2 atoms): 28 s on 16 vCPUs (AMD EPYC).", "HSE06 band edges of a bulk crystal in our DFT code (24 atoms): 25 s on 60 vCPUs (AMD EPYC).", "r²SCAN+rVV10 relaxation of a slab in our DFT code, 3 runs (36 to 84 atoms): 96 to 2,084 s each on 16 vCPUs (Intel Xeon).", "r²SCAN+rVV10 single point of a slab in our DFT code, 3 runs (36 to 84 atoms): 41 to 253 s each on 16 vCPUs (Intel Xeon)."]}